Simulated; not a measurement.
{"series": "The size of Co on a site of Ga in crystals with a gap, at the charge +1", "what_changes": "the host", "about": "These values are gathered from the members' own records, and the series may have further members that aren't given here. A pair of members is compared in the methods that have both. The methods disagree on it if two put it in opposite orders, each by more than any stated margin, and it's otherwise too close to tell if one is within that margin. Signs are counted likewise. A percentage is null where the mean size is within the margin. Agreement between methods doesn't show that they're right.", "quantities": [{"quantity": "the relaxation volume with the Fermi level tied to the conduction band's edge, in Å³", "methods_and_checks": ["Plane-wave PAW DFT, from supercells' stresses, with each method on its own lattice. Against measurements, and as a share of their mean size, HSE06 missed the volumes of 12 dopants in Si, Ge, GaAs and diamond by 20% on average, the pressure shifts of 16 levels in Si, Ge, GaAs and InP by 19%, and the traceless dipoles of 6 defects in Si and diamond by 26%, with every clear sign right. Most of those levels' shifts are largely the band's own. No other host was checked, and so no oxide or nitride."], "members": [{"member": "crystalline InGaZnO4 with Ga and Zn ordered", "HSE06": 3.1, "DD-r²SCAN": 3.5, "r²SCAN": 2.8}, {"member": "wurtzite GaN", "HSE06": 6.0, "DD-r²SCAN": 6.0, "r²SCAN": 5.7}, {"member": "β-Ga2O3", "HSE06": 2.3, "DD-r²SCAN": 2.5, "r²SCAN": 2.4}], "agreement": {"margin": 0.7, "all methods": {"on_each_member's_sign": {"agree": 3, "disagree": 0}, "on_each_pair's_order": {"agree": 2, "disagree": 0, "too_close_to_tell": 1}}, "DD-r²SCAN against HSE06": {"on_each_member's_sign": {"agree": 3, "disagree": 0}, "on_each_pair's_order": {"agree": 3, "disagree": 0}, "mean_difference": 0.2, "mean_absolute_difference_as_percent_of_the_mean_size": 5.3, "mean_absolute_difference_in_changes_between_members_as_percent_of_their_mean_size": 10.8}, "r²SCAN against HSE06": {"on_each_member's_sign": {"agree": 3, "disagree": 0}, "on_each_pair's_order": {"agree": 2, "disagree": 0, "too_close_to_tell": 1}, "mean_difference": -0.167, "mean_absolute_difference_as_percent_of_the_mean_size": 6.1, "mean_absolute_difference_in_changes_between_members_as_percent_of_their_mean_size": 10.8}}}]}